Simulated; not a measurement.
{"material": "I4/mmm WSi₂(110) on Fm-3m Rb₂PtCl₆(111)", "family": "metals on semiconductors and insulators", "design": {"substrate": "Rb2PtCl6", "film": "WSi2", "fit": 1}, "method": "One abrupt interface between two stoichiometric slabs in vacuum, at 0 K, with the film strained to the substrate. Indices are on the axes of each space group's standard setting. Each crystal was relaxed beforehand in r²SCAN+rVV10 in VASP. The learned potential PET-MAD ranked its faces and endings, and with D3 chose the arrangement, and but for magnetic metals and some other magnets set the film's thinning and inner displacements and each slab's far face, which DFT holds as they are. r²SCAN+rVV10 in our DFT code (PAW, 480 eV, dipole correction) relaxed up to 6 Å on each side of the interface, and the same atoms of each slab alone, for up to three pairs of endings. The values are those of the pair with the highest work of separation less the cost of its two cuts, which is the potential's less what the bare slabs gain in DFT. Band edges are those of the unstrained bulk crystals in HSE06, plus any spin–orbit shift from r²SCAN in VASP, lined up by the atoms' potentials in each slab's middle, and followed to the interface along any field there.", "check_against_measurements": {"summary": "The barriers were compared with published measurements on 249 pairs, whatever face was measured and with a pair's two barriers related by its measured gap, and were 0.45 eV off for electrons and 0.53 for holes (root mean square), with the largest misses on wide gaps. Their differences between two substrates under one metal beat predicting none, though for electrons only narrowly without the gaps of over 5 eV, but those between two metals on one substrate didn't: they were 0.44 eV off against 0.38, though 70% of those measured at 0.2 eV or more had the right sign. The works were compared with those of 62 pairs, mostly from liquid drops on ceramics or glass and then raised by 28% (the median by which the solid metals' calculated surface energies exceed their liquids' measured surface tensions), and were 0.76 J/m² too high on average, most of all on nitrides, SiC and diamond, and their differences were worse than predicting none (1.04 against 0.54 J/m²). The dipole is unchecked. Where two metals' barriers were calculated to differ by 0.65 eV or more, the measured difference was typically a third of that, so a ranking of metals is the calculation's, and may not hold in real contacts. The 25 electron barriers that were calculated at 0.6 eV or less, with 1.5 eV or more for holes, were 0.5 eV too low on average. About a fifth of the library was added after this comparison: most of its magnets, ordered alloys and semimetals, every crystal of over 24 atoms, and those with Pr, Nd or a noble gas. Eleven electron barriers with those metals, seven of them Cr's, were then 0.77 eV off, or 0.43 without Cr on BN, which was 2.2 eV too low. Three more were stopped unfinished.", "properties": {"electron barrier": {"bar": "missed, with an error in a change of substrate of 0.63 eV, against a bar of 0.40 and 1.31 for predicting no change", "least_change_taken_as_resolved": "0.65 eV"}, "hole barrier": {"bar": "missed, with an error in a change of substrate of 0.80 eV, against a bar of 0.40 and 1.71 for predicting no change", "least_change_taken_as_resolved": "0.8 eV"}}, "failed": {"a barrier's change between two metals on one substrate": "an error of 0.44 eV, against a bar of 0.40 and 0.38 for predicting no change", "work of separation": "an error in a change of 1.04 J/m², against a bar of 0.45 and 0.54 for predicting no change"}}, "known_limit": "Against measurements of liquid metals on crystals with a gap, this method's works of separation did worse than predicting no change. They are those of ideal, clean faces, and can be many times the measured ones, above all on diamond, SiC and nitrides. Our DFT code often warns that a k-mesh, which is shifted off Γ, lacks the crystal's symmetry. For 107 bulk crystals with that warning, the HSE06 gaps were within 0.1 eV of VASP's. Its effect on the slabs is untested.", "warnings": ["Nothing tests how far the two crystals would react in time, or whether this interface could be grown. Other faces, endings or oxygen contents can give very different values."], "caution": "Some of these results are doubtful; see the notes after them.", "substrate": {"formula": "Rb2PtCl6", "space_group": "Fm-3m", "lattice_lengths_A": [9.836, 9.836, 9.836], "face": "(111)", "cells_in_the_ending": 1, "outer_planes_before_relaxing": "RbCl₃, Pt at 1.4 Å, RbCl₃ at 2.8 Å", "on_the_relaxed_bare_face": "each element's outermost atom lies at a depth of 0.0 Å for Cl, 0.1 Å for Rb and 1.3 Å for Pt", "hse06_gap_eV": 3.02, "r2scan_rvv10_gap_without_spin_orbit_coupling_eV": 2.03, "spin_orbit_coupling_included": true, "bare_ionisation_energy_eV": 7.38, "bare_electron_affinity_eV": 4.36}, "film": {"formula": "WSi2", "space_group": "I4/mmm", "lattice_lengths_A": [3.204, 3.204, 7.795], "face": "(110)", "cells_in_the_ending": 1, "outer_planes_before_relaxing": "WSi₂, WSi₂ at 2.3 Å", "on_the_relaxed_bare_face": "each element's outermost atom lies at a depth of 0.0 Å for Si and 0.2 Å for W", "note": "The lattice lengths are the unstrained crystal's, and the bare levels the strained film's.", "bare_work_function_eV": 4.31}, "fit": "7 cells of WSi₂(110) on 3 of Rb₂PtCl₆(111), with [2-2-1] along [1-21], in 125.7 Å² and 234 atoms; the film is strained by +1.2% and +0.5% in the plane and −0.1% along its normal", "values": {"electron_barrier_eV": 1.42, "hole_barrier_eV": 1.59, "work_of_separation_J_per_m2": 0.8, "shortest_distance_across_A": 2.38, "interface_dipole_eV": -1.48}, "standard_errors": {}, "definitions": {"electron_barrier_eV": "The substrate's conduction edge less the Fermi level.", "hole_barrier_eV": "The Fermi level less the substrate's valence edge.", "work_of_separation_J_per_m2": "The energy to part the interface into two relaxed slabs, with the film still strained.", "shortest_distance_across_A": "The shortest distance between an atom of the substrate and one of the film.", "interface_dipole_eV": "How far joining raises the film's levels against the substrate's, from where a common vacuum level puts them."}, "search": ["the learned potential PET-MAD, with D3's dispersion, relaxed 32 placings, and has a work of separation of 1.01 J/m² for this one", "Rb₂PtCl₆ ends, before relaxing and in one cell of its face, in RbCl₃, Pt at 1.4 Å, RbCl₃ at 2.8 Å", "WSi₂ ends, before relaxing and in one cell of its face, in WSi₂, WSi₂ at 2.3 Å"], "other_endings": [], "bonding": "shortest distance across 2.38 Å (W–Cl, the film's atom first); contacts within 1.17 times their covalent radii and 0.7 Å of both atoms' shortest: W–Cl 4.8 per nm² at 2.38–2.61 Å, Si–Cl 0.8 per nm² at 2.46 Å, Si–Rb 4.8 per nm² at 3.62–3.82 Å", "structure": {"cell_A": [[0.0, 12.046, 0.0], [-10.432, -6.023, 0.0], [0.0, 0.0, 48.0]], "symbols": "Rb Cl Cl Cl Pt Cl Cl Cl Rb Rb Cl Cl Cl Pt Cl Cl Cl Rb Rb Cl Cl Cl Pt Cl Cl Cl Rb Rb Cl Cl Cl Pt Cl Cl Cl Rb Rb Cl Cl Cl Pt Cl Cl Cl Rb Rb Cl Cl Cl Pt Cl Cl Cl Rb Rb Cl Cl Cl Pt Cl Cl Cl Rb Rb Cl Cl Cl Pt Cl Cl Cl Rb Rb Cl Cl Cl Pt Cl Cl Cl Rb Rb Cl Cl Cl Pt Cl Cl Cl Rb Rb Cl Cl Cl Pt Cl Cl Cl Rb Rb Cl Cl Cl Pt Cl Cl Cl Rb W Si Si W Si Si W Si Si W Si Si W Si Si W Si Si W Si Si W Si Si W Si Si W Si Si W Si Si W Si Si W Si Si W Si Si W Si Si W Si Si W Si Si W Si Si W Si Si W Si Si W Si Si W Si Si W Si Si W Si Si W Si Si W Si Si W Si Si W Si Si W Si Si W Si Si W Si Si W Si Si W Si Si W Si Si W Si Si W Si Si W Si Si W Si Si W Si Si W Si Si W Si Si W Si Si", "substrate_atoms": 108, "positions_from_the_learned_potential_A": [[-6.95, 4.01, 7.1], [-1.65, 0.96, 6.99], [-3.48, 4.11, 6.99], [-5.3, 0.96, 6.99], [-6.95, 0.0, 8.33], [-8.79, 5.08, 9.7], [-6.95, 1.9, 9.7], [-5.12, 5.07, 9.7], [-3.47, 2.01, 9.8], [-6.95, 0.0, 12.64], [-5.13, 2.96, 12.72], [-3.48, 0.1, 12.72], [-1.83, 2.96, 12.72], [-3.48, 2.01, 14.06], [-1.83, 1.06, 15.41], [-3.48, 3.91, 15.41], [-5.13, 1.06, 15.41], [-6.95, 4.02, 15.48], [-3.48, 2.01, 18.32], [-8.6, 4.97, 18.4], [-6.95, 2.11, 18.4], [-5.31, 4.97, 18.4], [-6.95, 4.02, 19.74], [-5.31, 3.06, 21.09], [-6.95, 5.92, 21.09], [-8.6, 3.06, 21.09], [-6.95, 0.0, 21.16], [-6.95, 3.97, 23.85], [-1.48, 1.19, 24.52], [-3.49, 4.01, 24.18], [-5.36, 0.87, 23.91], [-7.11, 0.09, 25.66], [-8.55, 5.14, 26.99], [-7.22, 2.01, 26.98], [-5.25, 4.75, 26.9], [-3.93, 1.7, 26.4], [-10.43, -2.01, 7.1], [-5.13, 6.98, 6.99], [-6.95, -1.91, 6.99], [-8.77, -5.07, 6.99], [-10.43, 6.02, 8.33], [-1.83, 5.08, 9.7], [-10.43, -4.13, 9.7], [-8.59, -0.95, 9.7], [-6.95, -4.01, 9.8], [-10.43, 6.02, 12.64], [-8.6, -3.06, 12.72], [-6.95, 6.13, 12.72], [-5.31, 8.98, 12.72], [-6.95, -4.02, 14.06], [-5.31, 7.08, 15.41], [-6.95, -2.11, 15.41], [-8.6, -4.97, 15.41], [-10.43, -2.01, 15.48], [-6.95, -4.02, 18.32], [-1.65, 4.97, 18.4], [-10.43, -3.91, 18.4], [-8.78, -1.06, 18.4], [-0.0, 4.02, 19.74], [-8.78, -2.96, 21.09], [0.0, 5.92, 21.09], [-1.65, 3.06, 21.09], [-10.43, 6.02, 21.16], [-10.38, -1.99, 23.94], [-4.98, 6.96, 24.03], [-7.1, -1.88, 24.43], [-8.7, 7.02, 24.22], [-10.23, -5.9, 25.71], [-2.08, 3.81, 27.45], [-9.35, -3.67, 27.44], [-9.74, -0.18, 27.46], [-6.54, 7.85, 26.46], [-3.47, 10.04, 7.1], [-8.61, 0.96, 6.99], [-10.43, 4.11, 6.99], [-1.82, 6.98, 6.99], [-3.47, 6.02, 8.33], [-5.31, -0.95, 9.7], [-3.48, 7.92, 9.7], [-1.64, 11.1, 9.7], [-10.43, 2.01, 9.8], [-3.48, 6.02, 12.64], [-1.65, 8.98, 12.72], [0.0, 6.13, 12.72], [-8.78, 2.96, 12.72], [0.0, 8.03, 14.06], [-8.78, 1.06, 15.41], [-10.43, 3.91, 15.41], [-1.65, 7.08, 15.41], [-3.48, 10.04, 15.48], [0.0, 8.03, 18.32], [-5.13, -1.06, 18.4], [-3.48, 8.13, 18.4], [-1.83, -1.06, 18.4], [-3.48, 10.04, 19.74], [-1.83, 9.09, 21.09], [-3.48, -0.1, 21.09], [-5.13, -2.96, 21.09], [-3.48, 6.02, 21.16], [-3.53, -1.97, 23.81], [-8.69, 0.96, 24.21], [-0.13, 10.33, 24.04], [-1.78, 6.73, 24.52], [-3.53, 5.76, 25.68], [-5.59, -0.85, 27.27], [-3.5, 7.58, 27.29], [-1.45, -0.75, 27.29], [-0.1, 8.54, 26.45], [-4.07, 1.42, 40.86], [-2.06, -0.32, 41.01], [-6.08, 3.16, 41.01], [-7.05, 4.0, 38.67], [-5.06, 2.28, 38.74], [-3.08, 0.56, 38.74], [-4.07, 1.42, 36.47], [-2.08, -0.31, 36.47], [-6.07, 3.15, 36.47], [-7.05, 4.0, 34.22], [-5.06, 2.27, 34.23], [-3.09, 0.57, 34.23], [-4.07, 1.42, 32.01], [-2.08, -0.3, 31.95], [-6.07, 3.15, 31.96], [-2.54, 3.19, 29.79], [-5.05, 2.29, 29.71], [-3.12, 0.62, 29.72], [-2.58, 9.16, 40.86], [-0.57, 7.43, 41.01], [-4.59, -1.14, 41.01], [-5.56, -0.3, 38.67], [-3.57, -2.02, 38.74], [-1.59, 8.31, 38.74], [-2.58, 9.16, 36.47], [-0.59, 7.43, 36.47], [-4.58, -1.15, 36.47], [-5.56, -0.3, 34.22], [-3.57, -2.03, 34.23], [-1.59, 8.31, 34.24], [-2.57, 9.17, 32.01], [-0.58, 7.45, 31.98], [-4.57, -1.15, 31.95], [-1.1, 10.92, 29.76], [-3.55, -2.03, 29.73], [-1.54, 8.34, 29.76], [-1.09, 4.86, 40.86], [-9.51, -2.9, 41.01], [-3.1, 6.6, 41.01], [-4.07, 7.44, 38.67], [-2.08, 5.72, 38.74], [-0.1, 4.0, 38.74], [-1.09, 4.86, 36.47], [-9.53, -2.89, 36.47], [-3.09, 6.59, 36.47], [-4.07, 7.45, 34.23], [-2.08, 5.72, 34.25], [-0.1, 4.01, 34.25], [-1.09, 4.87, 32.05], [-9.52, -2.89, 32.0], [-3.09, 6.6, 31.98], [-10.02, 0.52, 29.79], [-2.05, 5.76, 29.8], [-0.09, 4.01, 29.84], [-7.05, -2.02, 40.86], [-5.04, 8.29, 41.01], [-9.06, -0.28, 41.01], [-10.03, 0.56, 38.67], [-8.04, -1.16, 38.74], [-6.06, -2.88, 38.74], [-7.05, -2.02, 36.47], [-5.06, 8.29, 36.47], [-9.05, -0.29, 36.47], [-10.03, 0.56, 34.24], [-8.04, -1.17, 34.24], [-6.06, -2.88, 34.24], [-7.04, -2.03, 32.02], [-5.05, 8.3, 31.97], [-9.03, -0.29, 31.97], [-5.57, -0.33, 29.76], [-8.01, -1.2, 29.75], [-6.09, -2.92, 29.75], [-5.56, 5.72, 40.86], [-3.55, 3.99, 41.01], [-7.57, 7.46, 41.01], [-8.54, -3.74, 38.67], [-6.55, 6.58, 38.74], [-4.57, 4.86, 38.74], [-5.56, 5.72, 36.47], [-3.57, 3.99, 36.47], [-7.56, 7.45, 36.47], [-8.54, -3.74, 34.23], [-6.55, 6.57, 34.23], [-4.58, 4.87, 34.23], [-5.56, 5.73, 32.02], [-3.57, 4.01, 31.96], [-7.55, 7.44, 31.97], [-4.04, 7.44, 29.77], [-6.55, 6.55, 29.72], [-4.6, 4.88, 29.65], [-10.03, -5.46, 40.86], [-8.02, 4.85, 41.01], [-1.61, 2.3, 41.01], [-2.58, 3.14, 38.67], [-0.59, 1.42, 38.74], [-9.04, 5.72, 38.74], [-10.03, -5.47, 36.47], [-8.04, 4.85, 36.47], [-1.6, 2.29, 36.47], [-2.59, 3.14, 34.23], [-0.59, 1.41, 34.24], [-9.04, 5.73, 34.23], [-10.03, -5.46, 32.03], [-8.04, 4.85, 31.96], [-1.6, 2.29, 31.99], [-8.59, -3.74, 29.79], [-0.62, 1.41, 29.8], [-9.05, 5.71, 29.66], [-8.54, 2.28, 40.86], [-6.53, 0.54, 41.01], [-0.12, 10.04, 41.01], [-1.09, 10.89, 38.67], [-9.53, 3.14, 38.74], [-7.55, 1.42, 38.74], [-8.54, 2.28, 36.47], [-6.55, 0.55, 36.47], [-0.11, 10.03, 36.47], [-1.09, 10.88, 34.23], [-9.53, 3.13, 34.23], [-7.55, 1.42, 34.23], [-8.55, 2.27, 32.01], [-6.55, 0.56, 31.94], [-0.09, 10.03, 31.96], [-7.05, 4.0, 29.85], [-9.48, 3.12, 29.72], [-7.54, 1.45, 29.62]], "relaxed_positions_A": [[-6.95, 4.01, 7.1], [-1.65, 0.96, 6.99], [-3.48, 4.11, 6.99], [-5.3, 0.96, 6.99], [-6.95, 0.0, 8.33], [-8.79, 5.08, 9.7], [-6.95, 1.9, 9.7], [-5.12, 5.07, 9.7], [-3.47, 2.01, 9.8], [-6.95, 0.0, 12.64], [-5.13, 2.96, 12.72], [-3.48, 0.1, 12.72], [-1.83, 2.96, 12.72], [-3.48, 2.01, 14.06], [-1.83, 1.06, 15.41], [-3.48, 3.91, 15.41], [-5.13, 1.06, 15.41], [-6.95, 4.02, 15.48], [-3.48, 2.01, 18.32], [-8.6, 4.97, 18.4], [-6.95, 2.11, 18.4], [-5.31, 4.97, 18.4], [-6.95, 4.02, 19.74], [-5.31, 3.06, 21.09], [-6.95, 5.92, 21.09], [-8.6, 3.06, 21.09], [-6.95, 0.0, 21.16], [-6.94, 3.99, 23.84], [-1.52, 1.08, 24.53], [-3.44, 4.06, 24.29], [-5.24, 0.93, 23.75], [-7.14, -0.01, 25.82], [-8.62, 5.29, 27.19], [-7.28, 1.86, 27.19], [-5.05, 4.72, 27.11], [-4.02, 1.64, 26.32], [-10.43, -2.01, 7.1], [-5.13, 6.98, 6.99], [-6.95, -1.91, 6.99], [-8.77, -5.07, 6.99], [-10.43, 6.02, 8.33], [-1.83, 5.08, 9.7], [-10.43, -4.13, 9.7], [-8.59, -0.95, 9.7], [-6.95, -4.01, 9.8], [-10.43, 6.02, 12.64], [-8.6, -3.06, 12.72], [-6.95, 6.13, 12.72], [-5.31, 8.98, 12.72], [-6.95, -4.02, 14.06], [-5.31, 7.08, 15.41], [-6.95, -2.11, 15.41], [-8.6, -4.97, 15.41], [-10.43, -2.01, 15.48], [-6.95, -4.02, 18.32], [-1.65, 4.97, 18.4], [-10.43, -3.91, 18.4], [-8.78, -1.06, 18.4], [0.0, 4.02, 19.74], [-8.78, -2.96, 21.09], [0.0, 5.92, 21.09], [-1.65, 3.06, 21.09], [-10.43, 6.02, 21.16], [-10.4, -2.01, 23.98], [-5.1, 7.02, 23.87], [-7.05, -1.89, 24.49], [-8.77, 6.99, 24.35], [-10.31, -5.88, 25.84], [-1.96, 3.48, 27.53], [-9.12, -3.38, 27.53], [-9.99, -0.09, 27.52], [-6.45, 7.77, 26.4], [-3.47, 10.04, 7.1], [-8.61, 0.96, 6.99], [-10.43, 4.11, 6.99], [-1.82, 6.98, 6.99], [-3.47, 6.02, 8.33], [-5.31, -0.95, 9.7], [-3.48, 7.92, 9.7], [-1.64, 11.1, 9.7], [-10.43, 2.01, 9.8], [-3.48, 6.02, 12.64], [-1.65, 8.98, 12.72], [0.0, 6.13, 12.72], [-8.78, 2.96, 12.72], [0.0, 8.03, 14.06], [-8.78, 1.06, 15.41], [-10.43, 3.91, 15.41], [-1.65, 7.08, 15.41], [-3.48, 10.04, 15.48], [0.0, 8.03, 18.32], [-5.13, -1.06, 18.4], [-3.48, 8.13, 18.4], [-1.83, -1.06, 18.4], [-3.48, 10.04, 19.74], [-1.83, 9.09, 21.09], [-3.48, -0.1, 21.09], [-5.13, -2.96, 21.09], [-3.48, 6.02, 21.16], [-3.5, -2.0, 23.78], [-8.65, 0.9, 24.35], [-0.08, 10.1, 23.81], [-1.79, 6.78, 24.55], [-3.44, 5.78, 25.8], [-5.55, -0.93, 27.33], [-3.42, 7.61, 27.33], [-1.53, -0.71, 27.33], [-0.08, 8.65, 26.37], [-4.06, 1.44, 40.99], [-2.06, -0.29, 41.14], [-6.08, 3.19, 41.14], [-7.05, 4.03, 38.81], [-5.06, 2.3, 38.88], [-3.08, 0.59, 38.88], [-4.07, 1.44, 36.61], [-2.07, -0.29, 36.61], [-6.07, 3.17, 36.61], [-7.05, 4.03, 34.34], [-5.06, 2.3, 34.35], [-3.08, 0.59, 34.35], [-4.07, 1.45, 32.09], [-2.08, -0.29, 32.06], [-6.07, 3.17, 32.08], [-2.52, 3.17, 29.82], [-5.05, 2.28, 29.83], [-3.12, 0.61, 29.84], [-2.57, 9.19, 40.99], [-0.57, 7.45, 41.14], [-4.59, -1.12, 41.14], [-5.56, -0.28, 38.81], [-3.57, -2.0, 38.88], [-1.59, 8.33, 38.88], [-2.58, 9.19, 36.61], [-0.58, 7.46, 36.61], [-4.58, -1.13, 36.61], [-5.56, -0.27, 34.34], [-3.57, -2.0, 34.35], [-1.59, 8.33, 34.35], [-2.58, 9.19, 32.1], [-0.59, 7.47, 32.09], [-4.58, -1.13, 32.05], [-1.11, 10.93, 29.85], [-3.56, -2.02, 29.84], [-1.57, 8.36, 29.87], [-1.08, 4.89, 40.99], [-9.51, -2.87, 41.14], [-3.1, 6.63, 41.14], [-4.07, 7.47, 38.81], [-2.08, 5.74, 38.88], [-0.1, 4.03, 38.88], [-1.09, 4.88, 36.61], [-9.53, -2.87, 36.61], [-3.09, 6.61, 36.61], [-4.07, 7.47, 34.35], [-2.08, 5.74, 34.36], [-0.1, 4.03, 34.36], [-1.1, 4.9, 32.14], [-9.51, -2.87, 32.1], [-3.1, 6.61, 32.07], [-10.05, 0.53, 29.83], [-2.07, 5.76, 29.9], [-0.09, 4.04, 29.99], [-7.05, -2.0, 40.99], [-5.04, 8.31, 41.14], [-9.06, -0.26, 41.14], [-10.03, 0.59, 38.81], [-8.04, -1.14, 38.88], [-6.06, -2.85, 38.88], [-7.05, -2.0, 36.61], [-5.05, 8.32, 36.61], [-9.05, -0.27, 36.61], [-10.03, 0.58, 34.35], [-8.04, -1.14, 34.35], [-6.06, -2.85, 34.36], [-7.06, -2.0, 32.11], [-5.06, 8.32, 32.08], [-9.04, -0.25, 32.06], [-5.56, -0.32, 29.85], [-7.99, -1.14, 29.89], [-6.09, -2.89, 29.86], [-5.56, 5.75, 40.99], [-3.55, 4.01, 41.14], [-7.57, 7.49, 41.14], [-8.54, -3.72, 38.81], [-6.55, 6.6, 38.88], [-4.57, 4.89, 38.88], [-5.56, 5.74, 36.61], [-3.56, 4.02, 36.61], [-7.56, 7.47, 36.61], [-8.54, -3.72, 34.35], [-6.54, 6.6, 34.34], [-4.57, 4.89, 34.35], [-5.55, 5.76, 32.09], [-3.57, 4.02, 32.04], [-7.56, 7.46, 32.06], [-4.04, 7.46, 29.87], [-6.53, 6.58, 29.82], [-4.62, 4.88, 29.67], [-10.03, -5.44, 40.99], [-8.02, 4.87, 41.14], [-1.61, 2.33, 41.14], [-2.58, 3.17, 38.81], [-0.59, 1.44, 38.88], [-9.04, 5.75, 38.88], [-10.03, -5.44, 36.61], [-8.04, 4.88, 36.61], [-1.6, 2.31, 36.61], [-2.59, 3.16, 34.35], [-0.59, 1.43, 34.34], [-9.04, 5.75, 34.36], [-10.03, -5.44, 32.11], [-8.04, 4.89, 32.06], [-1.6, 2.31, 32.08], [-8.58, -3.67, 29.85], [-0.58, 1.39, 29.91], [-9.04, 5.74, 29.61], [-8.54, 2.3, 40.99], [-6.53, 0.57, 41.14], [-0.12, 10.07, 41.14], [-1.09, 10.91, 38.81], [-9.53, 3.16, 38.88], [-7.55, 1.45, 38.88], [-8.54, 2.3, 36.61], [-6.55, 0.57, 36.61], [-0.11, 10.06, 36.61], [-1.09, 10.91, 34.34], [-9.53, 3.16, 34.34], [-7.55, 1.45, 34.34], [-8.56, 2.3, 32.09], [-6.56, 0.58, 32.04], [-0.09, 10.06, 32.05], [-7.04, 4.03, 29.96], [-9.48, 3.15, 29.82], [-7.55, 1.51, 29.6]], "largest_force_eV_per_A": 0.079}, "notes_on_the_results": {"warnings": ["The joined cell has rearranged, moving an atom of Cl in Rb₂PtCl₆ by 1.8 Å, and another search could end elsewhere.", "The crystals have begun to react or mix, and the values include that. These atoms have lost at least half of their shortest bonds to their own crystal, and are bonded to the other: 3 Cl of Rb₂PtCl₆ (from Pt to W)."]}, "run_times": ["structure search with the learned potential PET-MAD and D3 (234 atoms): 491 s on 16 vCPUs (AMD EPYC).", "r²SCAN+rVV10 potentials and edges of a bulk crystal in our DFT code (9 atoms): 17 s on 16 vCPUs (Intel Xeon).", "HSE06 band edges of a bulk crystal in our DFT code (9 atoms): 9 s on 16 vCPUs (AMD EPYC).", "r²SCAN+rVV10 relaxation of a slab in our DFT code, 3 runs (108 to 234 atoms): 82 to 1,498 s each on 16 vCPUs (AMD EPYC).", "r²SCAN+rVV10 single point of a slab in our DFT code (234 atoms): 514 s on 60 vCPUs (Intel Xeon).", "r²SCAN+rVV10 single point of a slab in our DFT code, 2 runs (108 to 126 atoms): 146 to 149 s each on 16 vCPUs (AMD EPYC, Intel Xeon)."]}